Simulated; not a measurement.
{"formula": "Re3HS4", "space_group": "C2/m", "property": "Bader charges", "method": {"name": "r²SCAN, with Bader's analysis of the density", "program": "our DFT code", "known_error": "In our tests on over 100 crystals, our DFT code's and VASP's mean charges of an element differed by 0.01 e in the median, and by about 0.3 e at most, in perchlorates, where our DFT code's match a calculation with all the electrons."}, "notes": ["Sites are numbered by element in the order of the structure's list, and are given only where an element's atoms differ by 0.05 e or more.", "A Bader charge is not an oxidation state: in a salt it's usually smaller, and in an alloy it also counts how the atoms share the space.", "Our own script averages the atoms' charges, and gives any maximum of the density on a bond between two like atoms of a non-metal or metalloid to those atoms.", "The values leave out spin–orbit coupling.", "The remaining notes are on the crystal's structure and ground state.", "The gap in r²SCAN is typically 20 to 30% too narrow, by our tests.", "With spin–orbit coupling a gap in r²SCAN is usually too narrow, so it needn't be nearer the real one than the gap without."], "values": {"mean_charges_e": {"Re": 0.98, "H": -0.39, "S": -0.63}, "charges_of_unlike_sites_e": {"S1": -0.72, "S2": -0.6, "S3": -0.61}, "mean_basin_volumes_Å3": {"Re": 13.7, "H": 7.0, "S": 26.1}}, "structure": {"cell": {"a": 10.126, "b": 10.364, "c": 6.4, "beta": 111.24}, "sites": [["Re", "4i", 0.0731, 0, 0.3071], ["Re", "8j", 0.1265, 0.1257, 0.9975], ["H", "4e", 0.25, 0.25, 0], ["S", "4i", 0.1823, 0, 0.7247], ["S", "4i", 0.3021, 0, 0.2786], ["S", "8j", 0.0679, 0.2319, 0.2833]], "relaxed_in": "r²SCAN", "starting_structure": "a guess, made by putting other elements into another crystal's structure, and relaxing or resizing it with learned potentials"}, "ground_state": {"method": "r²SCAN", "program": "our DFT code", "energy_above_hull_meV_per_atom": 0, "magnetic_order": "none"}, "notes_on_the_results": {"notes": ["The basins leave out 3% of the cell, where the density is under 0.001 electrons per bohr³."]}, "run_times": {"this_property": ["Our DFT code, r²SCAN single point with Bader charges (16 atoms, 120 k-points): 20 s on 16 vCPUs (Intel Xeon)."]}}